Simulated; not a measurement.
{"formula": "Mo4Mn", "space_group": "I4/m", "property": "Bader charges", "method": {"name": "r²SCAN, with Bader's analysis of the density", "program": "our DFT code", "known_error": "In our tests on over 100 crystals, our DFT code's and VASP's mean charges of an element differed by 0.01 e in the median, and by about 0.3 e at most, in perchlorates, where our DFT code's match a calculation with all the electrons."}, "notes": ["A Bader charge is not an oxidation state: in a salt it's usually smaller, and in an alloy it also counts how the atoms share the space.", "Our own script averages the atoms' charges, and gives any maximum of the density on a bond between two like atoms of a non-metal or metalloid to those atoms.", "Electrons between the atoms, as in an electride, count as an atom's unless the density has a maximum there.", "The remaining notes are on the crystal's structure and ground state.", "r²SCAN can give a metal moments that are too large, or that the real one lacks, and can choose the wrong order."], "structure": {"cell": {"a": 6.944, "c": 3.164}, "sites": [["Mo", "8h", 0.1963, 0.3937, 0], ["Mn", "2a", 0, 0, 0]], "relaxed_in": "r²SCAN", "starting_structure": "a guess, made by putting other elements into a known structure and scaling its cell"}, "values": {"mean_charges_e": {"Mo": -0.05, "Mn": 0.2}, "mean_basin_volumes_Å3": {"Mo": 16.0, "Mn": 12.4}}, "ground_state": {"method": "r²SCAN", "program": "our DFT code", "energy_above_hull_meV_per_atom": 70, "magnetic_order": "antiferromagnetic"}, "run_times": {"this_property": ["Our DFT code, r²SCAN single point with Bader charges (10 atoms, 550 k-points, spin-polarised): 27 s on 16 vCPUs (AMD EPYC)."]}}